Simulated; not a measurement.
{"formula": "Ba5SbP2", "space_group": "I4/mcm", "property": "magnetic ground state among collinear orders", "method": {"name": "r²SCAN+rVV10", "program": "dft", "known_error": "On metals with no moment on V to Ni or in an f shell in our tests, it told rightly whether a magnet has a net moment or is an antiferromagnet in 4 of 7, gave moments to 7 of 18 that have no magnetic order, and made weak magnets' moments several times too large. Its competing phases and elements may have used one too. Put on one zero, their energies agreed within 0.13 meV per atom in nine of ten, but about one magnetic run in fifty ended in another state."}, "notes": ["The moments are spins alone, and a site's is that within a sphere whose radius is about 0.4 of its atom's shortest bond.", "A label such as Ba2 counts that element's sites, in the structure's order.", "The values with spin–orbit coupling rest on a further run, with no atom moved and the spins started along c. All the others leave it out.", "The polarisation is averaged over about 0.1 eV."], "caution": "Some of these results are doubtful; see the notes after them.", "values": {"magnetic_order": "ferromagnetic", "kind_of_order_is_decided_in_this_method": false, "net_moment_μB_per_formula_unit": 0.99, "magnetisation_T": 0.039, "site_moments_μB": {"Ba2": 0.05}, "spin_polarisation_at_fermi_level_percent": 82, "with_spin_orbit": {"net_spin_moment_μB_per_formula_unit": 0.97}, "without_it_on_the_same_k_points": {"net_spin_moment_μB_per_formula_unit": 0.97}, "list_of_orders": [{"order": "parallel spins", "energy_meV_per_magnetic_atom": 0}, {"order": "no moments", "energy_meV_per_magnetic_atom": 51}]}, "structure": {"cell": {"a": 8.871, "c": 15.254}, "sites": [["Ba", "4c", 0, 0, 0], ["Ba", "16l", 0.1521, 0.6521, 0.1328], ["Sb", "4a", 0, 0, 0.25], ["P", "8h", 0.3437, 0.8437, 0]], "relaxed_in": "r²SCAN+rVV10", "starting_structure": "a guess, made by putting other elements into another crystal's structure, and relaxing or resizing it with learned potentials"}, "ground_state": {"method": "r²SCAN+rVV10", "program": "dft", "energy_above_hull_meV_per_atom": 0}, "notes_on_the_results": {"notes": ["By their coarse meshes of k-points, the list's energies can be several meV off.", "The magnetic order is undecided, since a rougher run with opposed spins, which are slight within the atomic spheres, ended near or below parallel spins and wasn't followed up. The values are for the lowest of the other states. DFT often gives a metal weak moments that the real one lacks, so this one's may not be real.", "No state is clearly lower than this one, of those found from seven collinear starts. The list's distances and energies, per magnetic atom, are from rougher runs with fewer k-points, on the structure relaxed from parallel spins. With the two compared states relaxed and with the full k-points, the best other state lies 51 meV per magnetic atom higher. Most of the moment lies outside the spheres of the atoms that count as magnetic, so these energies aren't couplings between those atoms' spins. One rougher run, whose opposed spins are slight within the atomic spheres, ended 0.2 meV per magnetic atom below parallel spins, and isn't counted among the other states. So parallel spins may lead by less or not at all. The atoms that count as magnetic here are 4/5 of the Ba.", "The minority spin has a gap of 1.31 eV, with the Fermi level within 0.05 eV of its upper edge.", "The ground state's bands, in r²SCAN+rVV10, touch or overlap only slightly, and that functional can close a real gap."]}}